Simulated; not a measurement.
{"material": "Pca2₁ ZrO₂(100) on I4₁/a CaZnF₄(001)", "family": "junctions of semiconductors and insulators", "design": {"substrate": "CaZnF4", "film": "ZrO2 Pca2_1", "fit": 1}, "method": "One abrupt interface between two stoichiometric slabs in vacuum, at 0 K, with the film strained to the substrate. Indices are on the axes of each space group's standard setting. Each crystal was relaxed beforehand in r²SCAN+rVV10 in VASP. The learned potential PET-MAD ranked its faces and endings, and with D3 chose the arrangement, and but for magnetic metals and some other magnets set the film's thinning and inner displacements and each slab's far face, which DFT holds as they are. r²SCAN+rVV10 in our DFT code (PAW, 480 eV, dipole correction) relaxed up to 6 Å on each side of the interface, and the same atoms of each slab alone, for up to three pairs of endings. The values are those of the pair with the highest work of separation less the cost of its two cuts, which is the potential's less what the bare slabs gain in DFT. Band edges are those of the unstrained bulk crystals in HSE06, plus any spin–orbit shift from r²SCAN in VASP, lined up by the atoms' potentials in each slab's middle, and followed to the interface along any field there.", "check_against_measurements": {"summary": "The valence offsets were compared with published measurements on 103 pairs, whatever face was measured, and the conduction offsets on 40, many of them derived from measured gaps. They were 0.91 and 0.93 eV off (root mean square). Half of the valence offsets were within 0.38 eV, but 19 missed by over 1 eV, and the worst by 3.9 eV. Sorted afterwards, those with a face that is said to be made neutral by a partly filled plane, or with a warning of a field, did no better than predicting no change, and those with a gap of over 6 eV were about 1.2 eV off. The work and the dipole are unchecked. About a fifth of the library was added after this comparison: most of its magnets, ordered alloys and semimetals, every crystal of over 24 atoms, and those with Pr, Nd or a noble gas.", "properties": {"valence offset": {"bar": "missed, with a mean error in a change of 0.92 eV, against a bar of 0.35 and 1.76 for predicting no change", "least_change_taken_as_resolved": "0.95 eV"}, "conduction offset": {"bar": "missed, with a mean error in a change of 0.70 eV, against a bar of 0.35 and 1.42 for predicting no change", "least_change_taken_as_resolved": "0.95 eV"}}}, "known_limit": "Our DFT code often warns that a k-mesh, which is shifted off Γ, lacks the crystal's symmetry. For 107 bulk crystals with that warning, the HSE06 gaps were within 0.1 eV of VASP's. Its effect on the slabs is untested.", "warnings": ["Nothing tests how far the two crystals would react in time, or whether this interface could be grown. Other faces, endings or oxygen contents can give very different values."], "caution": "Some of these results are doubtful; see the notes after them.", "substrate": {"formula": "CaZnF4", "space_group": "I4_1/a", "lattice_lengths_A": [5.239, 5.239, 10.921], "face": "(001)", "cells_in_the_ending": 1, "outer_planes_before_relaxing": "F₂, CaZn at 1.0 Å, F₂ at 2.0 Å, F₂ at 2.7 Å", "on_the_relaxed_bare_face": "each element's outermost atom lies at a depth of 0.0 Å for F, 0.8 Å for Zn and 1.0 Å for Ca", "hse06_gap_eV": 7.82, "r2scan_rvv10_gap_without_spin_orbit_coupling_eV": 6.02, "spin_orbit_coupling_included": true, "bare_ionisation_energy_eV": 10.4, "bare_electron_affinity_eV": 2.58}, "film": {"formula": "ZrO2", "space_group": "Pca2_1", "lattice_lengths_A": [5.272, 5.064, 5.085], "face": "(100)", "cells_in_the_ending": 1, "outer_planes_before_relaxing": "O, O at 0.5 Å, Zr at 1.1 Å, Zr at 1.4 Å (the cut goes through a plane of O₂, and leaves it partly filled, with O)", "on_the_relaxed_bare_face": "each element's outermost atom lies at a depth of 0.0 Å for O and 0.9 Å for Zr", "note": "The lattice lengths are the unstrained crystal's, and the bare levels the strained film's.", "hse06_gap_eV": 5.5, "r2scan_rvv10_gap_without_spin_orbit_coupling_eV": 4.39, "spin_orbit_coupling_included": true, "bare_ionisation_energy_eV": 8.52, "bare_electron_affinity_eV": 3.02}, "fit": "1 cell of ZrO₂(100) on 1 of CaZnF₄(001), with [010] along [100], in 27.5 Å² and 84 atoms; the film is strained by +3.5% and +3.0% in the plane and −2.0% along its normal", "values": {"valence_offset_eV": 1.73, "conduction_offset_eV": -0.59, "work_of_separation_J_per_m2": 2.09, "shortest_distance_across_A": 2.02, "interface_dipole_eV": -0.15, "alignment": "straddling (type I), with the lower conduction edge in ZrO₂ and the higher valence edge in ZrO₂"}, "standard_errors": {}, "definitions": {"valence_offset_eV": "The film's valence edge less the substrate's.", "conduction_offset_eV": "The film's conduction edge less the substrate's.", "work_of_separation_J_per_m2": "The energy to part the interface into two relaxed slabs, with the film still strained.", "shortest_distance_across_A": "The shortest distance between an atom of the substrate and one of the film.", "interface_dipole_eV": "How far joining raises the film's levels against the substrate's, from where a common vacuum level puts them."}, "search": ["the learned potential PET-MAD, with D3's dispersion, relaxed 32 placings, and has a work of separation of 2.09 J/m² for this one", "CaZnF₄ ends, before relaxing and in one cell of its face, in F₂, CaZn at 1.0 Å, F₂ at 2.0 Å, F₂ at 2.7 Å", "ZrO₂ ends, before relaxing and in one cell of its face, in O, O at 0.5 Å, Zr at 1.1 Å, Zr at 1.4 Å (the cut goes through a plane of O₂, and leaves it partly filled, with O)"], "other_endings": [], "bonding": "shortest distance across 2.02 Å (O–Zn, the film's atom first); contacts within 1.17 times their covalent radii and 0.7 Å of both atoms' shortest: O–Zn 3.6 per nm² at 2.02 Å, Zr–F 10.9 per nm² at 2.21–2.38 Å, O–Ca 7.3 per nm² at 2.38–2.72 Å", "structure": {"cell_A": [[5.239, 0.0, 0.0], [0.0, 5.239, 0.0], [0.0, 0.0, 50.4]], "symbols": "F F Ca Zn F F F F Ca Zn F F F F Ca Zn F F F F Ca Zn F F F F Ca Zn F F F F Ca Zn F F F F Ca Zn F F O O Zr Zr O O O O Zr Zr O O O O Zr Zr O O O O Zr Zr O O O O Zr Zr O O O O Zr Zr O O O O Zr Zr O O", "substrate_atoms": 42, "positions_from_the_learned_potential_A": [[4.13, 3.94, 6.89], [1.11, 1.3, 6.89], [2.62, 2.62, 7.9], [5.24, 0.0, 7.7], [3.88, 0.94, 8.74], [1.35, 4.3, 8.74], [1.39, 1.71, 9.65], [3.85, 3.54, 9.65], [2.62, 0.0, 10.55], [5.24, 2.62, 10.61], [0.95, 4.0, 11.56], [4.29, 1.24, 11.56], [1.66, 1.27, 12.33], [3.57, 3.97, 12.33], [0.0, 0.0, 13.32], [2.62, 2.62, 13.32], [1.27, 3.57, 14.32], [3.97, 1.66, 14.32], [3.97, 4.28, 15.06], [1.27, 0.95, 15.06], [0.0, 2.62, 16.05], [2.62, 0.0, 16.05], [3.57, 1.35, 17.05], [1.66, 3.89, 17.05], [4.28, 3.89, 17.79], [0.95, 1.35, 17.79], [2.62, 2.62, 18.78], [0.0, 0.0, 18.78], [3.89, 0.95, 19.78], [1.35, 4.28, 19.78], [1.37, 1.66, 20.57], [3.91, 3.58, 20.48], [2.63, 5.22, 21.52], [5.2, 2.6, 21.5], [0.98, 3.93, 22.46], [4.39, 1.19, 22.55], [1.82, 1.13, 23.4], [3.59, 3.79, 23.14], [0.01, 5.06, 24.19], [2.7, 2.56, 24.38], [0.86, 3.1, 25.04], [3.7, 1.02, 25.45], [4.45, 1.6, 43.51], [1.78, 4.15, 43.33], [3.19, 0.36, 42.63], [0.52, 2.88, 42.48], [1.72, 1.4, 41.73], [4.26, 4.13, 41.72], [4.14, 1.32, 40.87], [1.26, 3.6, 40.58], [5.08, 4.99, 39.92], [2.55, 2.23, 39.78], [1.54, 0.59, 39.11], [3.99, 3.63, 38.8], [3.97, 0.98, 38.38], [1.55, 3.09, 37.97], [2.59, 4.94, 37.42], [5.05, 2.32, 37.12], [0.86, 0.47, 36.57], [3.65, 3.62, 36.08], [3.65, 1.0, 35.88], [0.86, 3.09, 35.39], [5.06, 4.94, 34.84], [2.59, 2.32, 34.53], [1.55, 0.47, 33.98], [4.0, 3.6, 33.49], [4.0, 0.98, 33.3], [1.55, 3.09, 32.81], [2.59, 4.94, 32.26], [5.05, 2.32, 31.95], [0.86, 0.47, 31.4], [3.65, 3.61, 30.95], [3.66, 1.0, 30.68], [0.88, 3.12, 30.25], [5.06, 4.93, 29.66], [2.58, 2.32, 29.38], [1.5, 0.54, 28.82], [3.96, 3.59, 28.4], [3.96, 0.99, 28.04], [1.45, 3.22, 27.66], [2.54, 4.93, 27.05], [5.05, 2.33, 26.82], [1.02, 0.66, 26.19], [3.66, 3.58, 25.85]], "relaxed_positions_A": [[4.13, 3.94, 6.89], [1.11, 1.3, 6.89], [2.62, 2.62, 7.9], [5.24, 0.0, 7.7], [3.88, 0.94, 8.74], [1.35, 4.3, 8.74], [1.39, 1.71, 9.65], [3.85, 3.54, 9.65], [2.62, 0.0, 10.55], [5.24, 2.62, 10.61], [0.95, 4.0, 11.56], [4.29, 1.24, 11.56], [1.66, 1.27, 12.33], [3.57, 3.97, 12.33], [0.0, 0.0, 13.32], [2.62, 2.62, 13.32], [1.27, 3.57, 14.32], [3.97, 1.66, 14.32], [3.97, 4.28, 15.06], [1.27, 0.95, 15.06], [0.0, 2.62, 16.05], [2.62, 0.0, 16.05], [3.57, 1.35, 17.05], [1.66, 3.89, 17.05], [4.28, 3.89, 17.79], [0.95, 1.35, 17.79], [2.62, 2.62, 18.78], [0.0, 0.0, 18.78], [3.89, 0.95, 19.78], [1.35, 4.28, 19.78], [1.36, 1.66, 20.56], [3.91, 3.58, 20.47], [2.63, 5.22, 21.52], [5.2, 2.6, 21.51], [0.98, 3.93, 22.46], [4.38, 1.18, 22.55], [1.81, 1.14, 23.38], [3.59, 3.79, 23.12], [0.0, 5.06, 24.19], [2.7, 2.56, 24.38], [0.87, 3.1, 25.03], [3.69, 1.02, 25.44], [4.45, 1.6, 43.51], [1.78, 4.15, 43.32], [3.18, 0.35, 42.63], [0.51, 2.88, 42.48], [1.71, 1.39, 41.73], [4.26, 4.12, 41.71], [4.13, 1.31, 40.86], [1.26, 3.6, 40.58], [5.08, 4.99, 39.91], [2.55, 2.23, 39.78], [1.53, 0.59, 39.11], [3.99, 3.62, 38.79], [3.97, 0.98, 38.37], [1.55, 3.09, 37.97], [2.59, 4.94, 37.42], [5.05, 2.32, 37.11], [0.86, 0.47, 36.56], [3.65, 3.62, 36.07], [3.65, 1.0, 35.88], [0.86, 3.09, 35.39], [5.05, 4.94, 34.84], [2.59, 2.32, 34.53], [1.55, 0.47, 33.98], [4.0, 3.6, 33.49], [4.0, 0.98, 33.29], [1.55, 3.09, 32.8], [2.59, 4.94, 32.25], [5.05, 2.32, 31.95], [0.86, 0.47, 31.4], [3.65, 3.61, 30.94], [3.66, 1.0, 30.67], [0.87, 3.12, 30.24], [5.07, 4.93, 29.65], [2.58, 2.32, 29.38], [1.5, 0.54, 28.81], [3.96, 3.6, 28.39], [3.96, 1.0, 28.02], [1.45, 3.22, 27.66], [2.54, 4.93, 27.04], [5.06, 2.33, 26.82], [1.02, 0.65, 26.18], [3.66, 3.58, 25.84]], "largest_force_eV_per_A": 0.079}, "notes_on_the_results": {"warnings": ["In the slab of ZrO₂, the elements' potentials have shifted from the bulk's by amounts that differ by 0.35 eV, and their mean places its edges.", "ZrO₂'s bare levels, and so the dipole, are those of its partly filled plane, and may be far from a real surface's. So may the line-up, where the crystals hardly bond.", "Alone, the slab of ZrO₂ has rearranged, moving an atom of O by 1.3 Å. Its bare levels are that slab's, and the work is measured against it."]}, "run_times": ["structure search with the learned potential PET-MAD and D3 (84 atoms): 232 s on 16 vCPUs (AMD EPYC).", "r²SCAN+rVV10 potentials and edges of a bulk crystal in our DFT code, 2 runs (12 atoms): 8 to 9 s each on 16 vCPUs (AMD EPYC, Intel Xeon).", "HSE06 band edges of a bulk crystal in our DFT code, 2 runs (12 atoms): 8 to 11 s each on 16 vCPUs (AMD EPYC).", "r²SCAN+rVV10 relaxation of a slab in our DFT code, 3 runs (42 to 84 atoms): 34 to 105 s each on 16 vCPUs (AMD EPYC, Intel Xeon).", "r²SCAN+rVV10 single point of a slab in our DFT code, 3 runs (42 to 84 atoms): 12 to 45 s each on 16 vCPUs (AMD EPYC)."]}